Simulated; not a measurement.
{"material": "I4/mmm Ba₂ZrO₄(001) on Fd-3m C(100)", "family": "junctions of semiconductors and insulators", "design": {"substrate": "C", "film": "Ba2ZrO4", "fit": 1}, "method": "One abrupt interface between two stoichiometric slabs in vacuum, at 0 K, with the film strained to the substrate. Indices are on the axes of each space group's standard setting. Each crystal was relaxed beforehand in r²SCAN+rVV10 in VASP. The learned potential PET-MAD ranked its faces and endings, and with D3 chose the arrangement, and but for magnetic metals and some other magnets set the film's thinning and inner displacements and each slab's far face, which DFT holds as they are. r²SCAN+rVV10 in our DFT code (PAW, 480 eV, dipole correction) relaxed up to 6 Å on each side of the interface, and the same atoms of each slab alone, for up to three pairs of endings. The values are those of the pair with the highest work of separation less the cost of its two cuts, which is the potential's less what the bare slabs gain in DFT. A bare slab of diamond, Si, Ge or SiC is then run again, as a single point, from parallel and opposed spins on its atoms that lack a fourth neighbour. If that lowers it by over 0.02 J/m², the joined cell is run from the same start. The bare slab is also started with 2 µB on any atom that has only two neighbours, and relaxed from that. A cell that spin lowers by over 0.005 J/m², and leaves with a force of over 0.3 eV/Å, is relaxed again with it, and each cell's lowest state counts. That is done for the first pair of endings, and for any other that trails it by less than the first's bare slabs gain plus 0.15 J/m², and their ranking then counts each joined cell's gain too. Band edges are those of the unstrained bulk crystals in HSE06, plus any spin–orbit shift, lined up by the atoms' potentials in each slab's middle, and followed to the interface along any field there. The spin–orbit shifts of Ba₂ZrO₄ are from r²SCAN in VASP.", "check_against_measurements": {"summary": "The valence offsets were compared with published measurements on 103 pairs, whatever face was measured, and the conduction offsets on 40, many of them derived from measured gaps. They were 0.91 and 0.93 eV off (root mean square). Half of the valence offsets were within 0.38 eV, but 19 missed by over 1 eV, and the worst by 3.9 eV. Sorted afterwards, those with a face that is said to be made neutral by a partly filled plane, or with a warning of a field, did no better than predicting no change, and those with a gap of over 6 eV were about 1.2 eV off. The work and the dipole are unchecked. About a fifth of the library was added after this comparison: most of its magnets, ordered alloys and semimetals, every crystal of over 24 atoms, and those with Pr, Nd or a noble gas.", "properties": {"valence offset": {"bar": "missed, with a mean error in a change of 0.92 eV, against a bar of 0.35 and 1.76 for predicting no change", "least_change_taken_as_resolved": "0.95 eV"}, "conduction offset": {"bar": "missed, with a mean error in a change of 0.70 eV, against a bar of 0.35 and 1.42 for predicting no change", "least_change_taken_as_resolved": "0.95 eV"}}}, "known_limit": "Our DFT code often warns that a k-mesh, which is shifted off Γ, lacks the crystal's symmetry. For 107 bulk crystals with that warning, the HSE06 gaps were within 0.1 eV of VASP's. Its effect on the slabs is untested.", "warnings": ["Nothing tests how far the two crystals would react in time, or whether this interface could be grown. Other faces, endings or oxygen contents can give very different values."], "caution": "Some of these results are doubtful; see the notes after them.", "substrate": {"formula": "C", "space_group": "Fd-3m", "lattice_lengths_A": [3.559, 3.559, 3.559], "face": "(100)", "cells_in_the_ending": 1, "outer_planes_before_relaxing": "C, C at 0.9 Å, C at 1.8 Å, C at 2.7 Å", "hse06_gap_eV": 5.3, "r2scan_rvv10_gap_without_spin_orbit_coupling_eV": 4.34, "spin_orbit_coupling_included": false, "bare_ionisation_energy_eV": null, "bare_electron_affinity_eV": null}, "film": {"formula": "Ba2ZrO4", "space_group": "I4/mmm", "lattice_lengths_A": [4.182, 4.182, 13.431], "face": "(001)", "cells_in_the_ending": 1, "outer_planes_before_relaxing": "BaO, ZrO₂ at 2.1 Å", "on_the_relaxed_bare_face": "each element's outermost atom lies at a depth of 0.0 Å for Ba, 0.0 Å for O and 2.2 Å for Zr", "note": "The lattice lengths are the unstrained crystal's, and the bare levels the strained film's.", "hse06_gap_eV": 4.61, "r2scan_rvv10_gap_without_spin_orbit_coupling_eV": 3.61, "spin_orbit_coupling_included": true, "bare_ionisation_energy_eV": 4.3, "bare_electron_affinity_eV": -0.3}, "fit": "2 cells of Ba₂ZrO₄(001) on 5 of C(100), with [110] along [01-3], in 31.7 Å² and 132 atoms; the film is strained by −4.9% and −4.9% in the plane and +3.8% along its normal", "values": {"valence_offset_eV": null, "conduction_offset_eV": null, "work_of_separation_J_per_m2": null, "shortest_distance_across_A": null, "interface_dipole_eV": null, "alignment": null}, "standard_errors": {}, "definitions": {"valence_offset_eV": "The film's valence edge less the substrate's.", "conduction_offset_eV": "The film's conduction edge less the substrate's.", "work_of_separation_J_per_m2": "The energy to part the interface into two relaxed slabs, with the film still strained.", "shortest_distance_across_A": "The shortest distance between an atom of the substrate and one of the film.", "interface_dipole_eV": "How far joining raises the film's levels against the substrate's, from where a common vacuum level puts them."}, "search": ["C ends, before relaxing and in one cell of its face, in C, C at 0.9 Å, C at 1.8 Å, C at 2.7 Å", "Ba₂ZrO₄ ends, before relaxing and in one cell of its face, in BaO, ZrO₂ at 2.1 Å", "the far face of C, away from the interface, is capped with hydrogen, which the count of atoms includes"], "other_endings": [], "bonding": null, "structure": {"cell_A": [[2.516, 5.033, 0.0], [-5.033, 2.516, 0.0], [0.0, 0.0, 50.4]], "symbols": "C C C C C C C C C C C C C C C C H H C C C C C C C C C C C C C C C C H H C C C C C C C C C C C C C C C C H H C C C C C C C C C C C C C C C C H H C C C C C C C C C C C C C C C C H H O Ba Zr O O Ba O O Ba Zr O O Ba O O Ba Zr O O Ba O O Ba Zr O O Ba O O Ba Zr O O Ba O O Ba Zr O O Ba O", "substrate_atoms": 90, "positions_from_the_learned_potential_A": [[-2.37, 3.78, 8.45], [-2.52, 2.52, 9.28], [-1.26, 2.52, 10.18], [-1.26, 3.77, 11.06], [-2.52, 3.77, 11.95], [-2.52, 2.52, 12.84], [-1.26, 2.52, 13.73], [-1.26, 3.77, 14.62], [-2.52, 3.77, 15.51], [-2.52, 2.52, 16.4], [-1.26, 2.52, 17.29], [-1.25, 3.76, 18.18], [-2.52, 3.75, 19.03], [-2.54, 2.42, 19.91], [-1.34, 2.47, 20.91], [-1.84, 3.76, 21.56], [-2.76, 3.78, 7.43], [-1.36, 3.77, 8.19], [-2.37, 6.29, 8.45], [-2.52, 5.03, 9.28], [-1.26, 5.03, 10.18], [-1.26, 6.29, 11.06], [-2.52, 6.29, 11.95], [-2.52, 5.03, 12.84], [-1.26, 5.03, 13.73], [-1.26, 6.29, 14.62], [-2.52, 6.29, 15.51], [-2.52, 5.03, 16.4], [-1.26, 5.03, 17.29], [-1.26, 6.29, 18.16], [-2.51, 6.31, 19.03], [-2.52, 5.04, 19.83], [-1.36, 5.02, 20.86], [-1.8, 6.3, 21.55], [-2.76, 6.29, 7.43], [-1.36, 6.29, 8.19], [0.15, 1.26, 8.45], [2.51, 5.03, 9.28], [-3.78, 2.52, 10.18], [-3.77, 3.77, 11.06], [-0.0, 1.26, 11.95], [0.0, 0.0, 12.84], [-3.77, 2.52, 13.73], [-3.77, 3.77, 14.62], [-0.0, 1.26, 15.51], [0.0, 0.0, 16.4], [-3.77, 2.52, 17.29], [-3.78, 3.78, 18.16], [0.0, 1.3, 19.07], [0.02, 0.09, 19.91], [-3.78, 2.52, 20.85], [-3.25, 3.77, 21.53], [-0.25, 1.26, 7.43], [-3.88, 3.77, 8.19], [0.15, 3.78, 8.45], [-0.01, 2.52, 9.28], [1.26, 2.52, 10.18], [1.26, 3.77, 11.06], [-0.0, 3.77, 11.95], [-0.0, 2.52, 12.84], [1.26, 2.52, 13.73], [1.26, 3.77, 14.62], [-0.0, 3.77, 15.51], [-0.0, 2.52, 16.4], [1.26, 2.52, 17.29], [1.25, 3.79, 18.18], [-0.0, 3.78, 19.12], [0.02, 2.54, 20.03], [-3.69, 5.05, 20.86], [1.84, 3.79, 21.54], [-0.25, 3.78, 7.43], [1.15, 3.77, 8.19], [-2.37, 1.26, 8.45], [-0.01, 5.03, 9.28], [1.26, 5.03, 10.18], [-1.26, 1.26, 11.06], [-0.0, 6.29, 11.95], [-0.0, 5.03, 12.84], [1.26, 5.03, 13.73], [-1.26, 1.26, 14.62], [-0.0, 6.29, 15.51], [-0.0, 5.03, 16.4], [1.26, 5.03, 17.29], [-1.26, 1.26, 18.18], [-0.01, 6.25, 19.07], [-0.02, 5.01, 20.04], [1.3, 5.08, 20.92], [-1.13, 1.27, 21.73], [-0.25, 6.29, 7.43], [-1.36, 1.26, 8.19], [-3.22, 2.49, 42.97], [-0.7, 1.23, 42.92], [-3.22, 2.49, 40.84], [-0.1, 5.62, 40.84], [-1.33, 3.11, 40.85], [-0.7, 1.23, 38.74], [-3.22, 2.49, 38.65], [-0.7, 1.23, 36.06], [-3.22, 2.48, 35.97], [-0.7, 1.23, 33.88], [-1.33, 3.11, 33.88], [-0.07, 5.62, 33.88], [-3.21, 2.48, 31.79], [-0.7, 1.23, 31.7], [-3.21, 2.49, 29.11], [-0.7, 1.23, 28.99], [-3.21, 2.48, 26.83], [-0.52, 5.48, 26.86], [-1.18, 2.67, 26.88], [-0.69, 1.22, 24.62], [-3.24, 2.47, 24.78], [0.56, 3.75, 42.97], [-1.96, 5.0, 42.92], [0.56, 3.74, 40.84], [-3.87, 4.37, 40.84], [-2.59, 6.88, 40.85], [-1.96, 5.0, 38.74], [0.56, 3.75, 38.65], [-1.96, 5.0, 36.06], [0.56, 3.74, 35.97], [-1.96, 5.0, 33.88], [-2.59, 6.89, 33.88], [-3.84, 4.37, 33.88], [0.56, 3.74, 31.79], [-1.96, 5.0, 31.7], [0.55, 3.74, 29.11], [-1.96, 5.0, 28.98], [0.56, 3.74, 26.83], [-3.4, 4.52, 26.86], [2.3, 4.8, 26.91], [-1.96, 5.0, 24.62], [0.58, 3.75, 24.76]], "relaxed_positions_A": [[-2.37, 3.78, 8.45], [-2.52, 2.52, 9.28], [-1.26, 2.52, 10.18], [-1.26, 3.77, 11.06], [-2.52, 3.77, 11.95], [-2.52, 2.52, 12.84], [-1.26, 2.52, 13.73], [-1.26, 3.77, 14.62], [-2.52, 3.77, 15.51], [-2.52, 2.52, 16.4], [-1.26, 2.52, 17.29], [-1.25, 3.76, 18.18], [-2.52, 3.75, 19.03], [-2.53, 2.43, 19.93], [-1.31, 2.48, 20.91], [-1.83, 3.75, 21.55], [-2.76, 3.78, 7.43], [-1.36, 3.77, 8.19], [-2.37, 6.29, 8.45], [-2.52, 5.03, 9.28], [-1.26, 5.03, 10.18], [-1.26, 6.29, 11.06], [-2.52, 6.29, 11.95], [-2.52, 5.03, 12.84], [-1.26, 5.03, 13.73], [-1.26, 6.29, 14.62], [-2.52, 6.29, 15.51], [-2.52, 5.03, 16.4], [-1.26, 5.03, 17.29], [-1.26, 6.29, 18.16], [-2.51, 6.32, 19.03], [-2.51, 5.04, 19.84], [-1.35, 5.03, 20.87], [-1.8, 6.3, 21.57], [-2.76, 6.29, 7.43], [-1.36, 6.29, 8.19], [0.15, 1.26, 8.45], [2.51, 5.03, 9.28], [-3.78, 2.52, 10.18], [-3.77, 3.77, 11.06], [-0.0, 1.26, 11.95], [0.0, 0.0, 12.84], [-3.77, 2.52, 13.73], [-3.77, 3.77, 14.62], [0.0, 1.26, 15.51], [0.0, 0.0, 16.4], [-3.77, 2.52, 17.29], [-3.78, 3.78, 18.16], [0.0, 1.3, 19.07], [0.02, 0.09, 19.93], [-3.77, 2.51, 20.87], [-3.22, 3.76, 21.55], [-0.25, 1.26, 7.43], [-3.88, 3.77, 8.19], [0.15, 3.78, 8.45], [-0.01, 2.52, 9.28], [1.26, 2.52, 10.18], [1.26, 3.77, 11.06], [-0.0, 3.77, 11.95], [0.0, 2.52, 12.84], [1.26, 2.52, 13.73], [1.26, 3.77, 14.62], [0.0, 3.77, 15.51], [0.0, 2.52, 16.4], [1.26, 2.52, 17.29], [1.25, 3.79, 18.18], [-0.0, 3.78, 19.13], [0.02, 2.54, 20.04], [-3.67, 5.04, 20.87], [1.84, 3.79, 21.57], [-0.25, 3.78, 7.43], [1.15, 3.77, 8.19], [-2.37, 1.26, 8.45], [-0.01, 5.03, 9.28], [1.26, 5.03, 10.18], [-1.26, 1.26, 11.06], [-0.0, 6.29, 11.95], [0.0, 5.03, 12.84], [1.26, 5.03, 13.73], [-1.26, 1.26, 14.62], [0.0, 6.29, 15.51], [0.0, 5.03, 16.4], [1.26, 5.03, 17.29], [-1.26, 1.26, 18.18], [-0.0, 6.25, 19.07], [-0.02, 5.02, 20.05], [1.31, 5.06, 20.92], [-1.23, 1.26, 21.73], [-0.25, 6.29, 7.43], [-1.36, 1.26, 8.19], [-3.05, 2.33, 42.95], [-0.52, 1.07, 42.9], [-3.05, 2.33, 40.82], [0.08, 5.46, 40.82], [-1.16, 2.94, 40.83], [-0.53, 1.07, 38.72], [-3.05, 2.33, 38.63], [-0.53, 1.07, 36.04], [-3.04, 2.32, 35.95], [-0.53, 1.07, 33.86], [-1.16, 2.95, 33.86], [0.1, 5.46, 33.86], [-3.04, 2.32, 31.76], [-0.53, 1.07, 31.68], [-3.03, 2.32, 29.01], [-0.52, 1.06, 28.98], [-3.03, 2.31, 26.82], [-0.33, 5.31, 26.82], [-0.99, 2.49, 26.82], [-0.51, 1.06, 24.65], [-3.04, 2.3, 24.72], [0.73, 3.58, 42.95], [-1.78, 4.84, 42.9], [0.73, 3.58, 40.82], [-3.7, 4.2, 40.82], [-2.42, 6.72, 40.83], [-1.79, 4.84, 38.72], [0.73, 3.59, 38.63], [-1.79, 4.84, 36.04], [0.73, 3.58, 35.95], [-1.79, 4.84, 33.86], [-2.42, 6.73, 33.86], [-3.67, 4.2, 33.86], [0.73, 3.58, 31.76], [-1.79, 4.84, 31.68], [0.74, 3.57, 29.0], [-1.78, 4.84, 28.98], [0.74, 3.57, 26.81], [-3.21, 4.35, 26.8], [2.48, 4.64, 26.83], [-1.77, 4.84, 24.65], [0.73, 3.58, 24.7]], "largest_force_eV_per_A": 0.174}, "spins_of_the_dangling_bonds": ["from a start with 2 µB on any atom with only two neighbours, and in our DFT code's spheres, the 5 atoms with dangling bonds on C's joining face keep 0.16 to 0.64 µB, of both signs, when it's bare, and 0.02 to 0.09 µB, of both signs, in the joined cell, which started with parallel spins", "spin on the dangling bonds of its joining face lowers C's bare slab by 0.17 J/m², once it's relaxed again", "starting the dangling bonds with spin lowers the joined cell by 0.06 J/m², once it's relaxed again"], "notes_on_the_results": {"warnings": ["Alone, the slab of C has states deep in its gap, as a face that isn't fully reconstructed does. Its bare levels, the dipole and the work may therefore be far from a real surface's, and so may the line-up where the crystals hardly bond.", "In the slab of Ba₂ZrO₄, the elements' potentials have shifted from the bulk's by amounts that differ by 0.70 eV, and their mean places its edges.", "The dangling bonds' spins were started only in the collinear ways that the method names, on structures that were found without them. r²SCAN often favours magnetism too much, and the real face may have none.", "The bare face of C has an atom with only two neighbours. Such an atom's two spins can lie parallel or paired at nearly the same energy, with quite different levels."], "why_null": "Values of bare_ionisation_energy_eV, bare_electron_affinity_eV, work_of_separation_J_per_m2, interface_dipole_eV, valence_offset_eV, conduction_offset_eV, shortest_distance_across_A, alignment and bonding that aren't known to be sound are left out."}, "run_times": ["structure search with the learned potential PET-MAD and D3 (132 atoms): 580 s on 16 vCPUs (AMD EPYC).", "r²SCAN+rVV10 potentials and edges of a bulk crystal in our DFT code, 2 runs (2 to 7 atoms): 7 to 8 s each on 16 vCPUs (AMD EPYC).", "HSE06 band edges of a bulk crystal in our DFT code, 2 runs (2 to 7 atoms): 4 to 9 s each on 16 vCPUs (AMD EPYC).", "r²SCAN+rVV10 relaxation of a slab in our DFT code, 4 runs (42 to 132 atoms): 38 to 1,148 s each on 16 vCPUs (AMD EPYC, Intel Xeon).", "r²SCAN+rVV10 single point of a slab in our DFT code, 3 runs (42 to 132 atoms): 37 to 59 s each on 16 vCPUs (AMD EPYC, Intel Xeon).", "r²SCAN+rVV10 single point of a slab, from further starts of its spins, in our DFT code, 7 runs (90 to 132 atoms): 38 to 482 s each on 16 vCPUs (AMD EPYC, Intel Xeon).", "r²SCAN+rVV10 relaxation of a slab, from further starts of its spins, in our DFT code, 7 runs (90 to 132 atoms): 332 to 3,663 s each on 16 vCPUs (AMD EPYC, Intel Xeon).", "HSE06 band edges of C, at listed points and over the zone, in our DFT code (2 atoms): 6 s on 16 vCPUs (AMD EPYC).", "HSE06 band edges of Ba₂ZrO₄, at listed points and over the zone, in our DFT code (7 atoms): 14 s on 16 vCPUs (AMD EPYC)."]}